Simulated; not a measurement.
{"formula": "Tl2BeI4", "space_group": "P2_1", "property": "orbital make-up of the electronic states", "method": {"name": "r²SCAN+rVV10, with Löwdin's projections of the states", "program": "our DFT code", "known_error": "In our tests on 61 crystals, our DFT code and VASP agreed within 0.05 eV on a centre and 1 point on a share nine times in ten, but another choice of orbitals often changes a share by 10 to 60% of itself, and typically moves a centre by 0.1 eV, or by 0.3 for an early metal's d and 0.7 for a metal's p."}, "notes": ["Our DFT code projects the states on free atoms' orbitals, made orthogonal by Löwdin's method, and our own script averages over energy, so counts and shares are approximate.", "A shell's centre is the mean energy of the middle 80% of its filled states, over all its element's atoms, and its marks are the means around their 10% and 90% points. Its count includes its share of the bonds, so a formally empty shell has one too.", "Energies are from the valence-band top, and states are counted down to −17 eV. A shell may have gaps between its marks, so its centre is a mean and needn't be a level. Weight in a distant band can pull a mark far out, and the centre too.", "The shares of the highest filled and the lowest empty state are means over any states that are degenerate with them. Those within 0.3 eV can differ, since a flatter band nearby can outweigh that state.", "The rest of the states lies in shells that aren't named, such as most elements' outer s, or in no orbital, as between the atoms.", "These states are calculated without spin–orbit coupling, which would split I 5p and Tl 6p.", "The remaining notes are on the crystal's structure and ground state.", "Without spin–orbit coupling, the gap in r²SCAN+rVV10 of a halide of Tl or Pb is typically about 10% too narrow.", "With spin–orbit coupling a gap in r²SCAN+rVV10 is usually too narrow, so it needn't be nearer the real one than the gap without."], "values": {"filled_shells": {"Tl 6s": {"electrons_per_atom": 2.0, "centre_eV": -3.97, "lower_mark_eV": -5.0, "upper_mark_eV": -0.7}, "Tl 6p": {"electrons_per_atom": 0.9, "centre_eV": null, "lower_mark_eV": null, "upper_mark_eV": -0.8}, "I 5p": {"electrons_per_atom": 5.2, "centre_eV": -1.53, "lower_mark_eV": -3.7, "upper_mark_eV": -0.4}}, "shares_within_0.3_eV_of_the_valence_band_top_percent": {"I 5p": 82, "Tl 6s": 15, "Tl 6p": 1, "the rest": 1}, "shares_within_0.3_eV_of_the_conduction_band_bottom_percent": {"Tl 6p": 74, "I 5p": 5, "the rest": 21}, "shares_of_the_highest_filled_state_percent": {"I 5p": 82, "Tl 6s": 16, "Tl 6p": 1, "the rest": 1}, "shares_of_the_lowest_empty_state_percent": {"Tl 6p": 72, "I 5p": 3, "the rest": 25}}, "structure": {"cell": {"a": 7.216, "b": 7.7, "c": 9.766, "beta": 109.61}, "sites": [["Tl", "2a", 0.1977, 0.0055, 0.0365], ["Tl", "2a", 0.2918, 1, 0.5884], ["Be", "2a", 0.1965, 0.5279, 0.7838], ["I", "2a", 0.0296, 0.2694, 0.2862], ["I", "2a", -0.0052, 0.2711, 0.7232], ["I", "2a", 0.3659, 0.5411, 0.0454], ["I", "2a", 0.4182, 0.5347, 0.6464]], "relaxed_in": "r²SCAN+rVV10", "starting_structure": "a guess, made by putting other elements into another crystal's structure, and relaxing or resizing it with learned potentials"}, "ground_state": {"method": "r²SCAN+rVV10", "program": "our DFT code", "energy_above_hull_meV_per_atom": 0, "magnetic_order": "none"}, "notes_on_the_results": {"notes": ["Part of Tl 6p lies far down, among the s bands, which pull its lower mark down to −12.0 eV, and can pull its centre too, which comes out at −3.26 eV, so neither is given as a value."]}, "run_times": {"this_property": ["Our DFT code, r²SCAN+rVV10 single point with density of states (14 atoms, 48 k-points, 384-point k-mesh for the density of states): 2.3 min on 16 vCPUs (Intel Xeon)."]}}